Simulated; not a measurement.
{"film": "amorphous In–Ga–Zn oxide (In:Ga:Zn = 5:1:3)", "defect": "two H in an oxygen vacancy", "series": "Pairs of H in oxygen vacancies in amorphous In–Ga–Zn oxide (In:Ga:Zn = 5:1:3), from site to site", "method": "Plane-wave PAW DFT in our DFT code, at the one k-point (¼, ¼, ¼) and at the film's own fixed lattice. r²SCAN found the structures, with the middle of a smooth cutoff at 330 eV in the searches and then at 540 eV. HSE06, DD-PBE0 and HISS are single points at those structures, at 510 eV. DD-PBE0 has 1/ε∞ = 0.255 of exact exchange, by the film's calculated ε∞, and HISS is a double range-separated hybrid. An even number of electrons was relaxed without spin, and then tested for a lower magnetic state in r²SCAN, but in the hybrids only at saddles with a narrow gap. \"HSE06, relaxed\" is no single point, but has each structure converged again in HSE06. At each charge DFT relaxed starting structures about the site, and for a full shell that stayed there a learned potential proposed more. The lowest form at the site was taken, which needn't be the lowest in the cell. Where hops were searched, it then settled, step by step, into any lower minimum that it reaches with its electrons kept, either over less than 0.2 eV or, if that minimum is no hop away, by a way no higher than its lowest hop. Values are for the settled form unless they say otherwise. At charge 0 only forms with both H on metals were searched, and others may lie lower. At +2, which was searched less widely, the pair is H₂, or one H on metal with a hydroxyl near it. A hop moves an O or H by over 1.5 Å to another site, or changes what an H is bonded to. It keeps any trapped electrons at every minimum and saddle on its way, and in r²SCAN has a barrier back of at least 0.15 eV. Its barrier is r²SCAN's highest saddle over the start, with no zero-point energy or correction for images. Where it has several, those within 0.1 eV of that one were tested too, and some lower ones, as where its prefactor is large. Its rate adds the waiting time over any of them that lengthens the wait by a quarter or more in some method. An untested one may still be the slowest. A rate is along that one way, and counts no time in any minimum but the start. A hop's end may fall further. A single hop may be undone, so these aren't the activation energies of diffusion. Climbing-image nudged elastic bands (NEBs) ran towards the likeliest neighbouring minima. A saddle was sought at each hump, and any that converged was relaxed down both sides, until saddles, or NEBs with no hump, joined the two ends, or a few rounds had run. The lowest hops found are given, with each sort of end in turn. Rates are from harmonic transition-state theory with quantum modes and no thermal expansion, times Skodje and Truhlar's tunnelling factor for a parabolic barrier. A prefactor is one saddle's rate divided by exp(−barrier/kT), so it includes the zero-point energy, which the barrier leaves out. Every method's rate has r²SCAN's prefactor, in which any other mode within 15 cm⁻¹ of zero counts as 15. The modes are the whole cell's, at the lower cutoff. Structures and charges are r²SCAN's. In, Ga and Zn count as bonded to O within 2.65, 2.35 and 2.5 Å, and to H within 2.45, 2.2 and 2.25. A bond to O is broken or made if it passes that by 0.15 Å on both sides. Coordinates are in Å from the O, the vacant site, the H or the middle of two H.", "film's_making": "The film is modelled by 6 cubic, periodic and stoichiometric cells of 168 atoms, with no surface and no hydrogen of their own. A learned potential cooled each from a melt, at 10 K/ps from 1,900 to 700 K, at no pressure. 2 more of this film's cells were dropped for beginning to crystallise. r²SCAN relaxed the cells to zero pressure, though a cube keeps a shear stress of about 1 GPa, and aged them: it put a vacancy (neutral, and +2) or a proton at each O, or a hydride beside each metal atom, relaxed, undid that and relaxed again, and kept any form that was over 0.04 eV lower with no O–O or metal–metal bond. A wider search can still find lower ones. A sputtered or ALD film isn't made so, and its structure may differ.", "known_errors": "At 34 sites r²SCAN's search was repeated with twice the effort and another seed. Of their 50 lowest barriers, 37 stayed within 0.05 eV. The rest moved by a median of 24%, and three several-fold, mostly as the defect began in another form. At the full cutoff and with opposite finite differences, 12 hops' r²SCAN prefactors moved by 0.08 of a decade (root mean square; 20%), but the harmonic approximation itself wasn't tested. Converged again in cells eight times as large, in r²SCAN at the lower cutoff, 61 barriers moved by 0.10 eV (root mean square; 12% of their mean), and most where the defect rearranges the film widely. Nine more had saddles whose filled level lay over r²SCAN's conduction edge or within 0.3 eV of it, and at least four of those ionised. Even with their electrons kept at the defect, the nine fell by 25% on average (17% in HSE06 at those structures), and two by over 75%. At the same structures, 31 r²SCAN barriers differed in VASP by 0.05 eV (root mean square; 6%). Against the RPA at the same structures, 36 barriers of defects with H were on average 12% lower in r²SCAN, and 7 to 8% in HSE06 and DD-PBE0, while HISS's scattered by 12%. For 24 of bare vacancies, the root mean square difference was 5% in HSE06 and DD-PBE0, 10% in r²SCAN and 14% in HISS.", "lab_check": "We found no measured barrier or rate that is known to be this defect's, so these values are unchecked. Models of films' anneals and transistors' drift that were built on like calculations have missed their tests against measurements.", "cell": {"atoms": "In40 Ga8 Zn24 O96", "side_Å": 13.02, "film's_density_g/cm³": 6.31}, "site": "cell 4, site 110 (In3Zn), an O that was chosen at random, apart from its cell's others", "charges": [{"charge": "0", "start": {"vacant_O_site_in_the_perfect_film": {"its_metals_(and_how_many_O_each_has)": "Zn at 2.10 Å (4 O), In at 2.10 Å (5 O), In at 2.12 Å (5 O), In at 2.33 Å (6 O)", "Bader_charge_e": -1.31, "electron's_potential_energy_over_the_mean_at_O_eV": -0.1}, "hydrogen_is": "two H on metals", "hydrogen": [{"nearest_O_Å": 2.808, "its_metals": "In at 1.86 Å (4 O), In at 2.08 Å (5 O)", "other_H_Å": 2.623, "Bader_charge_e": -0.47}, {"nearest_O_Å": 2.682, "its_metals": "In at 1.88 Å (5 O)", "other_H_Å": 2.623, "Bader_charge_e": -0.47}]}, "search": "31 relaxations at neighbouring places, 18 NEBs and 15 saddles", "ionising": "It can give electrons to the conduction band, as it becomes one H on metal and a hydroxyl. In r²SCAN the lowest such way found has its top 0.86 eV over the start. That is only an upper bound, and has no rate, since the band lies well over its true edge at this k-point.", "hops": [{"hop": "H moves among the metals", "saddles_on_the_way": 1, "H_moves_Å": [0.35, 4.31], "film's_change": {"furthest_move": "O by 0.74 Å", "move_over_0.5_Å": "3 O", "bonds_broken": "3 In–O", "bonds_made": "1 In–O"}, "saddle": {"its_unstable_mode_moves_most": "H", "hydrogen": [{"nearest_O_Å": 2.852, "its_metals": "In at 1.85 Å (4 O), In at 2.32 Å (5 O)", "other_H_Å": 3.674, "Bader_charge_e": -0.48}, {"nearest_O_Å": 2.196, "its_metals": "In at 1.74 Å (4 O)", "other_H_Å": 3.674, "Bader_charge_e": -0.32}], "atoms_within_3.5_Å_of_the_moving_H_xyz": "H 0.00 0.00 0.00; In -0.64 -1.56 0.42; O 1.80 1.21 0.34; Zn 2.10 -0.53 1.20; Zn -2.03 1.21 -0.88; O -2.53 -0.24 0.30; O 1.43 -2.18 0.31; O -0.63 1.71 -2.01; In 0.95 2.65 -0.98; Zn -2.52 1.04 1.83; O 2.68 -0.58 -1.91; O -1.33 -2.04 2.38; O -2.06 2.61 0.80", "imaginary_wavenumber_cm⁻¹": 208}, "end": {"hydrogen_is": "two H on metals", "hydrogen": [{"nearest_O_Å": 2.889, "its_metals": "In at 1.85 Å (4 O), In at 2.31 Å (5 O)", "other_H_Å": 5.222, "Bader_charge_e": -0.48}, {"nearest_O_Å": 2.514, "its_metals": "In at 1.90 Å (4 O), In at 2.19 Å (5 O)", "other_H_Å": 5.222, "Bader_charge_e": -0.46}]}, "end_over_the_start_eV": {"r²SCAN": -0.04, "HSE06": -0.14, "DD-PBE0": -0.14, "HISS": -0.32, "HSE06, relaxed": -0.12}, "barrier_eV": {"r²SCAN": 0.31, "HSE06": 0.28, "DD-PBE0": 0.28, "HISS": 0.23, "HSE06, relaxed": 0.29}, "barrier's_range_across_methods": {"eV": 0.08, "percent_of_their_mean": 28}, "zero-point_change_eV": 0.01, "rates": {"100 °C": {"prefactor_THz": 8.8, "log10_of_the_rate_per_second": {"r²SCAN": 8.8, "HSE06": 9.2, "DD-PBE0": 9.2, "HISS": 9.8, "HSE06, relaxed": 9.0}, "range_in_decades": 1.0, "H's_rate_over_D's": 1.1}, "250 °C": {"prefactor_THz": 11.0, "log10_of_the_rate_per_second": {"r²SCAN": 10.1, "HSE06": 10.3, "DD-PBE0": 10.3, "HISS": 10.8, "HSE06, relaxed": 10.2}, "range_in_decades": 0.7, "H's_rate_over_D's": 1.2}, "400 °C": {"prefactor_THz": 12.0, "log10_of_the_rate_per_second": {"r²SCAN": 10.8, "HSE06": 11.0, "DD-PBE0": 11.0, "HISS": 11.4, "HSE06, relaxed": 10.9}, "range_in_decades": 0.6, "H's_rate_over_D's": 1.2}}}, {"hop": "from two H on metals to H₂", "saddles_on_the_way": 1, "H_moves_Å": [2.92, 1.57], "film's_change": {"furthest_move": "O by 1.06 Å", "move_over_0.5_Å": "4 O, 2 Zn and 1 In", "bonds_broken": "2 In–O and 2 Zn–O", "bonds_made": "1 In–O, 1 Ga–O and 2 Zn–O"}, "saddle": {"its_unstable_mode_moves_most": "H", "hydrogen": [{"nearest_O_Å": 2.809, "its_metals": "In at 2.03 Å (4 O), In at 2.14 Å (4 O)", "other_H_Å": 1.256, "Bader_charge_e": -0.26}, {"nearest_O_Å": 2.651, "its_metals": "In at 1.95 Å (5 O)", "other_H_Å": 1.256, "Bader_charge_e": -0.39}], "atoms_within_3.5_Å_of_the_moving_H_xyz": "H 0.00 0.00 0.00; H 1.25 0.01 -0.16; In -1.41 -0.84 1.20; In -1.14 0.41 -1.76; In 1.40 -1.66 -1.15; Zn -0.03 2.03 1.70; O 0.47 -0.54 -2.72; O -0.09 0.45 2.77; O -0.33 -2.97 -0.67; O 1.15 2.86 0.51; O 1.89 -2.40 0.74; O -0.46 2.60 -1.85; O -0.36 -2.37 2.18; In 1.16 -1.24 2.96; O -2.89 1.37 -1.36", "imaginary_wavenumber_cm⁻¹": 1170}, "end": {"hydrogen_is": "H₂", "hydrogen": [{"nearest_O_Å": 2.54, "other_H_Å": 0.749, "Bader_charge_e": -0.06}, {"nearest_O_Å": 2.364, "other_H_Å": 0.749, "Bader_charge_e": 0.03}], "trapped_electrons": {"of_the_highest_filled_level": "In with 4 O has 18% (and gains 0.58 e), In with 4 O has 16% (and gains 0.56 e)", "closest_of_those_metals": "In–In at 2.91 Å, against 3.73 in the perfect film"}}, "end_over_the_start_eV": {"r²SCAN": -0.76, "HSE06": -0.83, "DD-PBE0": -0.82, "HISS": -0.81, "HSE06, relaxed": -0.82}, "barrier_eV": {"r²SCAN": 0.87, "HSE06": 0.94, "DD-PBE0": 0.96, "HISS": 1.12, "HSE06, relaxed": 0.94}, "barrier's_range_across_methods": {"eV": 0.24, "percent_of_their_mean": 25}, "zero-point_change_eV": -0.05, "rates": {"100 °C": {"prefactor_THz": 40.0, "log10_of_the_rate_per_second": {"r²SCAN": 1.8, "HSE06": 0.9, "DD-PBE0": 0.6, "HISS": -1.5, "HSE06, relaxed": 0.9}, "range_in_decades": 3.3, "H's_rate_over_D's": 2.9}, "250 °C": {"prefactor_THz": 17.0, "log10_of_the_rate_per_second": {"r²SCAN": 4.9, "HSE06": 4.2, "DD-PBE0": 4.0, "HISS": 2.5, "HSE06, relaxed": 4.2}, "range_in_decades": 2.4, "H's_rate_over_D's": 1.9}, "400 °C": {"prefactor_THz": 13.0, "log10_of_the_rate_per_second": {"r²SCAN": 6.6, "HSE06": 6.1, "DD-PBE0": 5.9, "HISS": 4.8, "HSE06, relaxed": 6.1}, "range_in_decades": 1.8, "H's_rate_over_D's": 1.7}}}, {"hop": "from two H on metals to one H on metal and a hydroxyl", "saddles_on_the_way": 1, "H_moves_Å": [3.06, 0.22], "film's_change": {"furthest_move": "In by 1.03 Å", "move_over_0.5_Å": "1 In", "bonds_broken": "2 In–O"}, "saddle": {"its_unstable_mode_moves_most": "H", "hydrogen": [{"nearest_O_Å": 1.565, "its_metals": "In at 1.77 Å (3 O), In at 2.30 Å (5 O)", "other_H_Å": 3.025, "Bader_charge_e": -0.03}, {"nearest_O_Å": 2.705, "its_metals": "In at 1.81 Å (4 O)", "other_H_Å": 3.025, "Bader_charge_e": -0.43}], "atoms_within_3.5_Å_of_the_moving_H_xyz": "H 0.00 0.00 0.00; O 0.62 -0.62 -1.30; In -1.72 -0.08 0.41; In 1.32 -1.87 0.23; O -2.25 -1.44 -1.20; O -0.53 2.88 -0.43; Zn -0.65 -1.59 -2.49; H 1.66 -0.20 2.52; O -0.40 -3.09 0.57; In 2.52 -0.16 -2.07; O 3.19 -0.83 -0.05; O 1.22 2.40 1.94; In 1.55 2.94 -0.09; O -3.05 1.37 0.03; O 2.82 1.70 -1.08", "imaginary_wavenumber_cm⁻¹": 1006}, "end": {"hydrogen_is": "one H on metal and a hydroxyl", "hydrogen": [{"nearest_O_Å": 0.971, "next_O_Å": 2.57, "between_those_O_Å": 3.53, "nearest_O's_metals": "Zn at 2.09 Å (4 O), In at 2.22 Å (6 O), In at 2.23 Å (5 O)", "other_H_Å": 3.245, "Bader_charge_e": 0.58}, {"nearest_O_Å": 2.77, "its_metals": "In at 1.80 Å (5 O)", "other_H_Å": 3.245, "Bader_charge_e": -0.44}], "trapped_electrons": {"of_the_highest_filled_level": "In with 2 O has 30% (and gains 0.98 e), In with 5 O has 7% (and gains 0.14 e)", "closest_of_those_metals": "In–In at 2.93 Å, against 3.73 in the perfect film"}}, "end_over_the_start_eV": {"r²SCAN": 0.22, "HSE06": 0.07, "DD-PBE0": 0.07, "HISS": 0.12, "HSE06, relaxed": 0.07}, "barrier_eV": {"r²SCAN": 1.88, "HSE06": 1.83, "DD-PBE0": 1.84, "HISS": 1.87, "HSE06, relaxed": 1.83}, "barrier's_range_across_methods": {"eV": 0.05, "percent_of_their_mean": 3}, "zero-point_change_eV": 0.02, "rates": {"100 °C": {"prefactor_THz": 44.0, "log10_of_the_rate_per_second": {"r²SCAN": -11.7, "HSE06": -11.0, "DD-PBE0": -11.2, "HISS": -11.6, "HSE06, relaxed": -11.1}, "range_in_decades": 0.7, "H's_rate_over_D's": 1.9}, "250 °C": {"prefactor_THz": 39.0, "log10_of_the_rate_per_second": {"r²SCAN": -4.5, "HSE06": -4.0, "DD-PBE0": -4.1, "HISS": -4.4, "HSE06, relaxed": -4.1}, "range_in_decades": 0.5, "H's_rate_over_D's": 1.6}, "400 °C": {"prefactor_THz": 38.0, "log10_of_the_rate_per_second": {"r²SCAN": -0.5, "HSE06": -0.1, "DD-PBE0": -0.2, "HISS": -0.4, "HSE06, relaxed": -0.1}, "range_in_decades": 0.4, "H's_rate_over_D's": 1.5}}}]}], "note_on_the_runs": "A run of rough relaxations has up to four, with the time of all and the steps of the longest.", "run_times": ["rough r²SCAN relaxations of a search, in our DFT code, 8 runs (169 atoms): 267 to 432 s each on 8 vCPUs (AMD EPYC).", "rough r²SCAN bands, with their saddles and descents, in our DFT code, 18 runs (169 atoms): 101 to 1,881 s each on 8 vCPUs (AMD EPYC, Intel Xeon).", "r²SCAN saddle search and single point, in our DFT code, 4 runs (169 atoms): 187 to 339 s each on 8 vCPUs (AMD EPYC).", "single points in HSE06, DD-PBE0, HISS, with the search for lower states, in our DFT code, 6 runs (169 atoms): 37 to 101 s each on one H200.", "HSE06 saddle search and single point, in our DFT code, 3 runs (169 atoms): 27 to 32 s each on one H200.", "r²SCAN relaxation and single point, in our DFT code, 3 runs (169 atoms): 165 to 352 s each on 8 vCPUs (AMD EPYC, Intel Xeon).", "HSE06 relaxation and single point, in our DFT code, 3 runs (169 atoms): 21 to 37 s each on one H200.", "the whole cell's rough r²SCAN force constants, by finite differences, in our DFT code, 4 runs (169 atoms): 177 to 206 s each on one H200."]}